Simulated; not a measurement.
{"material": "Fm-3m NiSi₂(111) on R3m MoS₂(0001)", "family": "metals on semiconductors and insulators", "design": {"substrate": "MoS2 R3m", "film": "NiSi2", "fit": 1}, "method": "One abrupt interface between two stoichiometric slabs in vacuum, at 0 K, with the film strained to the substrate. Indices are on the axes of each space group's standard setting. Each crystal was relaxed beforehand in r²SCAN+rVV10 in VASP. The learned potential PET-MAD ranked its faces and endings, and with D3 chose the arrangement, and but for magnetic metals and some other magnets set the film's thinning and inner displacements and each slab's far face, which DFT holds as they are. r²SCAN+rVV10 in our DFT code (PAW, 480 eV, dipole correction) relaxed up to 6 Å on each side of the interface, and the same atoms of each slab alone, for up to three pairs of endings. The values are those of the pair with the highest work of separation less the cost of its two cuts, which is the potential's less what the bare slabs gain in DFT. Band edges are those of the unstrained bulk crystals in HSE06, plus any spin–orbit shift from r²SCAN in VASP, lined up by the atoms' potentials in each slab's middle, and followed to the interface along any field there.", "check_against_measurements": {"summary": "The barriers were compared with published measurements on 249 pairs, whatever face was measured and with a pair's two barriers related by its measured gap, and were 0.45 eV off for electrons and 0.53 for holes (root mean square), with the largest misses on wide gaps. Their differences between two substrates under one metal beat predicting none, though for electrons only narrowly without the gaps of over 5 eV, but those between two metals on one substrate didn't: they were 0.44 eV off against 0.38, though 70% of those measured at 0.2 eV or more had the right sign. The works were compared with those of 62 pairs, mostly from liquid drops on ceramics or glass and then raised by 28% (the median by which the solid metals' calculated surface energies exceed their liquids' measured surface tensions), and were 0.76 J/m² too high on average, most of all on nitrides, SiC and diamond, and their differences were worse than predicting none (1.04 against 0.54 J/m²). The dipole is unchecked. Where two metals' barriers were calculated to differ by 0.65 eV or more, the measured difference was typically a third of that, so a ranking of metals is the calculation's, and may not hold in real contacts. The 25 electron barriers that were calculated at 0.6 eV or less, with 1.5 eV or more for holes, were 0.5 eV too low on average. About a fifth of the library was added after this comparison: most of its magnets, ordered alloys and semimetals, every crystal of over 24 atoms, and those with Pr, Nd or a noble gas. Eleven electron barriers with those metals, seven of them Cr's, were then 0.77 eV off, or 0.43 without Cr on BN, which was 2.2 eV too low. Three more were stopped unfinished.", "properties": {"electron barrier": {"bar": "missed, with an error in a change of substrate of 0.63 eV, against a bar of 0.40 and 1.31 for predicting no change", "least_change_taken_as_resolved": "0.65 eV"}, "hole barrier": {"bar": "missed, with an error in a change of substrate of 0.80 eV, against a bar of 0.40 and 1.71 for predicting no change", "least_change_taken_as_resolved": "0.8 eV"}}, "failed": {"a barrier's change between two metals on one substrate": "an error of 0.44 eV, against a bar of 0.40 and 0.38 for predicting no change", "work of separation": "an error in a change of 1.04 J/m², against a bar of 0.45 and 0.54 for predicting no change"}}, "known_limit": "Against measurements of liquid metals on crystals with a gap, this method's works of separation did worse than predicting no change. They are those of ideal, clean faces, and can be many times the measured ones, above all on diamond, SiC and nitrides. Our DFT code often warns that a k-mesh, which is shifted off Γ, lacks the crystal's symmetry. For 107 bulk crystals with that warning, the HSE06 gaps were within 0.1 eV of VASP's. Its effect on the slabs is untested.", "warnings": ["Nothing tests how far the two crystals would react in time, or whether this interface could be grown. Other faces, endings or oxygen contents can give very different values."], "substrate": {"formula": "MoS2", "space_group": "R3m", "lattice_lengths_A": [3.178, 3.178, 18.608], "face": "(0001)", "cells_in_the_ending": 1, "outer_planes_before_relaxing": "S, Mo at 1.6 Å", "on_the_relaxed_bare_face": "each element's outermost atom lies at a depth of 0.0 Å for S and 1.6 Å for Mo", "hse06_gap_eV": 1.41, "r2scan_rvv10_gap_without_spin_orbit_coupling_eV": 1.02, "spin_orbit_coupling_included": true, "bare_ionisation_energy_eV": 5.74, "bare_electron_affinity_eV": 4.32}, "film": {"formula": "NiSi2", "space_group": "Fm-3m", "lattice_lengths_A": [5.375, 5.375, 5.375], "face": "(111)", "cells_in_the_ending": 1, "outer_planes_before_relaxing": "Si, Ni at 0.8 Å, Si at 1.6 Å", "on_the_relaxed_bare_face": "each element's outermost atom lies at a depth of 0.0 Å for Si and 0.8 Å for Ni", "note": "The lattice lengths are the unstrained crystal's, and the bare levels the strained film's.", "bare_work_function_eV": 4.45}, "fit": "3 cells of NiSi₂(111) on 4 of MoS₂(0001), with [11-2] along [1-210], in 35.0 Å² and 84 atoms; the film is strained by −3.5% and −3.5% in the plane and +3.0% along its normal", "values": {"electron_barrier_eV": 0.42, "hole_barrier_eV": 0.99, "work_of_separation_J_per_m2": 0.44, "shortest_distance_across_A": 2.75, "interface_dipole_eV": -0.3}, "standard_errors": {}, "definitions": {"electron_barrier_eV": "The substrate's conduction edge less the Fermi level.", "hole_barrier_eV": "The Fermi level less the substrate's valence edge.", "work_of_separation_J_per_m2": "The energy to part the interface into two relaxed slabs, with the film still strained.", "shortest_distance_across_A": "The shortest distance between an atom of the substrate and one of the film.", "interface_dipole_eV": "How far joining raises the film's levels against the substrate's, from where a common vacuum level puts them."}, "search": ["the learned potential PET-MAD, with D3's dispersion, relaxed 32 placings, and has a work of separation of 0.51 J/m² for this one", "MoS₂ ends, before relaxing and in one cell of its face, in S, Mo at 1.6 Å", "NiSi₂ ends, before relaxing and in one cell of its face, in Si, Ni at 0.8 Å, Si at 1.6 Å"], "other_endings": [], "bonding": "shortest distance across 2.75 Å (Si–S, the film's atom first); contacts within 1.17 times their covalent radii and 0.7 Å of both atoms' shortest: none", "structure": {"cell_A": [[6.355, 0.0, 0.0], [-3.178, 5.504, 0.0], [0.0, 0.0, 50.4]], "symbols": "S Mo S S Mo S S Mo S S Mo S S Mo S S Mo S S Mo S S Mo S S Mo S S Mo S S Mo S S Mo S S Mo S S Mo S S Mo S S Mo S Si Ni Si Si Ni Si Si Ni Si Si Ni Si Si Ni Si Si Ni Si Si Ni Si Si Ni Si Si Ni Si Si Ni Si Si Ni Si Si Ni Si", "substrate_atoms": 48, "positions_from_the_learned_potential_A": [[1.59, 0.93, 7.49], [1.59, 2.76, 9.05], [1.59, 0.93, 10.6], [-0.0, 0.0, 13.64], [-0.0, 1.83, 15.19], [0.0, 0.0, 16.75], [-0.0, 1.83, 19.84], [1.59, 0.92, 21.39], [0.0, 1.83, 22.95], [1.58, 0.91, 25.96], [1.59, 2.73, 27.53], [1.59, 0.89, 29.07], [-0.0, 3.68, 7.49], [3.18, 0.01, 9.05], [-0.0, 3.68, 10.6], [4.77, 2.75, 13.64], [-1.59, 4.59, 15.19], [-1.59, 2.75, 16.75], [-1.59, 4.59, 19.84], [-0.0, 3.67, 21.39], [-1.59, 4.59, 22.95], [0.0, 3.65, 25.96], [-0.0, 5.49, 27.5], [0.01, 3.66, 29.07], [4.76, 0.93, 7.49], [-1.59, 2.76, 9.05], [4.76, 0.93, 10.6], [3.18, 0.0, 13.64], [3.18, 1.83, 15.19], [3.18, 0.0, 16.75], [3.18, 1.83, 19.84], [4.77, 0.92, 21.39], [3.18, 1.83, 22.95], [4.77, 0.91, 25.96], [4.77, 2.74, 27.53], [4.76, 0.91, 29.06], [3.18, 3.68, 7.49], [-0.0, 0.01, 9.05], [3.18, 3.68, 10.6], [1.59, 2.75, 13.64], [1.59, 4.59, 15.19], [1.59, 2.75, 16.75], [1.59, 4.59, 19.84], [3.18, 3.67, 21.39], [1.59, 4.59, 22.95], [3.18, 3.66, 25.97], [3.17, 5.49, 27.53], [3.17, 3.66, 29.08], [0.82, 0.14, 42.91], [1.88, 1.97, 42.09], [-0.24, 1.97, 41.31], [1.88, 1.97, 39.79], [-0.24, 1.97, 38.93], [0.82, 0.13, 38.11], [-0.24, 1.97, 36.61], [0.82, 0.13, 35.79], [1.88, 1.97, 34.94], [0.83, 0.14, 33.42], [1.89, 1.99, 32.65], [-0.23, 1.98, 31.81], [4.0, 1.97, 42.91], [-1.3, 3.81, 42.09], [2.94, 3.81, 41.31], [-1.3, 3.8, 39.79], [2.94, 3.8, 38.93], [4.0, 1.97, 38.11], [2.94, 3.8, 36.61], [4.0, 1.96, 35.79], [-1.3, 3.8, 34.94], [4.01, 1.96, 33.42], [-1.31, 3.8, 32.65], [2.95, 3.8, 31.77], [0.82, 3.81, 42.91], [5.06, 0.14, 42.09], [2.94, 0.14, 41.31], [5.06, 0.13, 39.79], [2.94, 0.13, 38.93], [0.82, 3.8, 38.11], [2.94, 0.13, 36.61], [0.82, 3.8, 35.8], [5.06, 0.13, 34.93], [0.81, 3.8, 33.43], [5.07, 0.12, 32.63], [2.93, 0.14, 31.84]], "relaxed_positions_A": [[1.59, 0.93, 7.49], [1.59, 2.76, 9.05], [1.59, 0.93, 10.6], [0.0, 0.0, 13.64], [0.0, 1.83, 15.19], [0.0, 0.0, 16.75], [0.0, 1.83, 19.84], [1.59, 0.92, 21.39], [0.0, 1.83, 22.95], [1.55, 0.93, 25.98], [1.56, 2.76, 27.54], [1.56, 0.91, 29.09], [-0.0, 3.68, 7.49], [3.18, 0.01, 9.05], [-0.0, 3.68, 10.6], [4.77, 2.75, 13.64], [-1.59, 4.59, 15.19], [-1.59, 2.75, 16.75], [-1.59, 4.59, 19.84], [0.0, 3.67, 21.39], [-1.59, 4.59, 22.95], [-0.02, 3.67, 25.98], [-0.03, 5.52, 27.52], [-0.01, 3.69, 29.1], [4.76, 0.93, 7.49], [-1.59, 2.76, 9.05], [4.76, 0.93, 10.6], [3.18, 0.0, 13.64], [3.18, 1.83, 15.19], [3.18, 0.0, 16.75], [3.18, 1.83, 19.84], [4.77, 0.92, 21.39], [3.18, 1.83, 22.95], [4.74, 0.94, 25.98], [4.74, 2.77, 27.54], [4.73, 0.94, 29.09], [3.18, 3.68, 7.49], [-0.0, 0.01, 9.05], [3.18, 3.68, 10.6], [1.59, 2.75, 13.64], [1.59, 4.59, 15.19], [1.59, 2.75, 16.75], [1.59, 4.59, 19.84], [3.18, 3.67, 21.39], [1.59, 4.59, 22.95], [3.15, 3.68, 26.0], [3.14, 5.52, 27.54], [3.14, 3.68, 29.11], [0.84, 0.12, 42.92], [1.9, 1.96, 42.11], [-0.22, 1.96, 41.32], [1.9, 1.95, 39.81], [-0.22, 1.95, 38.95], [0.84, 0.12, 38.12], [-0.22, 1.95, 36.62], [0.84, 0.12, 35.8], [1.91, 1.96, 34.95], [0.86, 0.13, 33.42], [1.91, 1.98, 32.67], [-0.21, 1.96, 31.87], [4.02, 1.96, 42.92], [-1.28, 3.79, 42.11], [2.96, 3.79, 41.32], [-1.28, 3.79, 39.81], [2.96, 3.79, 38.95], [4.02, 1.95, 38.12], [2.96, 3.79, 36.61], [4.02, 1.95, 35.8], [-1.28, 3.79, 34.95], [4.03, 1.94, 33.41], [-1.29, 3.79, 32.67], [2.97, 3.79, 31.85], [0.84, 3.79, 42.92], [5.08, 0.12, 42.11], [2.96, 0.12, 41.32], [5.08, 0.12, 39.81], [2.96, 0.12, 38.95], [0.84, 3.79, 38.12], [2.96, 0.12, 36.62], [0.84, 3.79, 35.8], [5.09, 0.12, 34.95], [0.83, 3.8, 33.42], [5.1, 0.11, 32.67], [2.96, 0.12, 31.87]], "largest_force_eV_per_A": 0.02}, "run_times": ["structure search with the learned potential PET-MAD and D3 (84 atoms): 92 s on 16 vCPUs (AMD EPYC).", "r²SCAN+rVV10 potentials and edges of a bulk crystal in our DFT code (3 atoms): 9 s on 16 vCPUs (AMD EPYC).", "HSE06 band edges of a bulk crystal in our DFT code (3 atoms): 17 s on 16 vCPUs (AMD EPYC).", "r²SCAN+rVV10 relaxation of a slab in our DFT code, 3 runs (36 to 84 atoms): 36 to 306 s each on 16 vCPUs (AMD EPYC, Intel Xeon).", "r²SCAN+rVV10 single point of a slab in our DFT code, 3 runs (36 to 84 atoms): 35 to 229 s each on 16 vCPUs (Intel Xeon)."]}